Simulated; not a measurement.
{"property": "nucleation of a metal on a surface: a small cluster", "metal": "Mo", "atoms": 3, "substrate": "Si(100)-(2×1), with one F on each dimer atom", "series": ["Mo clusters on Si(100)-(2×1), with one F on each dimer atom, by the number of atoms", "Clusters of 3 atoms on Si(100)-(2×1), with one F on each dimer atom, by the metal", "Clusters of 3 Mo atoms, by the substrate"], "slab": "The slab was cut from the bulk crystal, with 7 atomic layers and an H-capped back. The lowest 2 layers and their H are held. Its cell has 80 atoms.", "method": "Plane-wave PAW DFT, with a dipole correction, a 2×2 k-mesh shifted off Γ and 0.03 eV of Gaussian smearing, from which the energies are extrapolated to none. r²SCAN+rVV10 (cutoff 570 eV) chose the structures. PBEsol (510 eV) and rev-vdW-DF2 (510 eV) relaxed those again wherever they give a value, with no wider search. All are on r²SCAN+rVV10's lattice. In the DFT code each final energy had a search for lower electronic states with collinear spins, which doesn't try every magnetic order. There is no spin–orbit, zero-point or thermal term, and no vibrations were calculated. The free atom is in each method's lowest state, which needn't be the real atom's.", "search": "The learned potentials PET-MAD-S v1.6.0 and PET-OMat-S v1.0.0 (with D3) and a third one relaxed 594 random, grown and altered starts, some of them as deep as the lone adatom, and any that split or came within 4.3 Å of its periodic image was dropped. r²SCAN+rVV10 at 450 eV on a 1×1 k-mesh shifted off Γ began to relax 12 of their low structures, and went on with 4, of which 1 had the full settings. A potential also chose some of the relaxations' steps, but every structure here ends on DFT's own forces (at most 0.06 eV/Å, or 0.08 in the other relaxed methods).", "definitions": "On the learned potentials most of this metal's clusters break bonds of this surface, so flat and heaped ones aren't compared. The energies are of the lowest structure that was met by relaxing clusters onto the surface, and include any reaction, so the binding against free atoms is only a lower bound. A positive binding is a gain.", "known_errors": "This method missed our own marks against measurements. In r²SCAN+rVV10, dimers' binding on metals had a median error of 47% (0.09 eV; always guessing the measured median gives 34%), too strong in 6 of 14, with the right sign in 10 of 11 changes over 0.1 eV. Lone atoms' binding, nearly all on metals, had a median error of 26% (0.53 eV; always guessing the measured median gives 15%), too strong in 21 of 26, with the right sign in 48 of 62 changes over 0.1 eV. Whether the flat cluster of six is the lower gave the observed wetting in 50 of 59 pairs, and wrongly said 'wets' in 9 and 'does not wet' in 0, while guessing that metals alone are wetted gets 50. No nitride, silica or passivated face was among these. A search of twice the effort from another seed, on 5 random pairs of this sort, ended over 0.1 eV lower for 3 of 10 structures and as much higher for 1 (by at most 0.6 eV, or 4% of that one's binding against free atoms).", "doubts": ["Some of these results are doubtful; see the notes after them."], "energies_eV": {"energy per atom over the bulk metal": {"r²SCAN+rVV10": 2.19, "PBEsol": 2.1, "rev-vdW-DF2": 2.09}, "binding per atom, against free atoms": {"r²SCAN+rVV10": 3.8, "PBEsol": 5.02, "rev-vdW-DF2": 4.67}}, "structures_in_r²SCAN+rVV10": {"surface_cell_ang": [[10.87, 0.0], [0.0, 10.87]], "lowest": {"shape": "planar", "distances_between_neighbours_ang": [2.32, 2.55, 2.88], "each_atom's_nearest_in_the_slab_ang": ["F 1.85", "Si 2.38, Si 2.44, Si 2.45, Si 2.62, Si 2.62", "F 1.87"], "heights_over_the_clean_slab's_highest_atom_but_H_ang": [-0.12, -1.34, 0.49], "slab_bonds_parted": {"F–Si": 2, "Si–Si": 2}, "largest_move_of_a_slab_atom_but_H_ang": 3.3, "bader_charge_e": 1.88, "atoms'_Hirshfeld_moments_muB": [0.0, 0.0, 0.0], "moment_of_the_cell_muB": 0.0, "highest_filled_and_lowest_empty_level_on_the_mesh_from_the_vacuum_eV": [-6.06, -5.34], "binding_within_the_cluster_lifted_off_and_frozen_eV": 3.62, "binding_of_that_frozen_cluster_to_the_slab_eV": 7.78, "distance_to_its_periodic_image_ang": 8.6, "atoms_from_its_middle_ang": ["Mo 1.27 -1.01 0.21", "Mo -0.24 1.10 -1.02", "Mo -1.03 -0.09 0.81"], "nearest_slab_atoms_ang": ["F 2.07 -1.75 1.70", "F -1.14 0.42 2.61", "Si -0.29 3.49 -1.08", "Si -0.63 -1.78 -1.03", "Si -1.77 2.11 -2.64", "Si 2.20 0.94 -0.97", "Si -2.82 0.64 -0.90", "Si 1.11 -0.67 -2.38", "Si -0.27 0.75 -3.81"]}}, "lone_adatom": {"in_r²SCAN+rVV10": {"each_atom's_nearest_in_the_slab_ang": ["Si 2.46, Si 2.47, Si 2.70, Si 2.72, Si 2.76, Si 2.76"], "heights_over_the_clean_slab's_highest_atom_but_H_ang": [-2.63], "largest_move_of_a_slab_atom_but_H_ang": 0.23, "bader_charge_e": 0.34, "atoms'_Hirshfeld_moments_muB": [1.2], "moment_of_the_cell_muB": 2.0, "highest_filled_and_lowest_empty_level_on_the_mesh_from_the_vacuum_eV": [-6.05, -5.76]}}, "free_atom's_unpaired_electrons": {"r²SCAN+rVV10": 6.0, "PBEsol": 6.0, "rev-vdW-DF2": 6.0, "HSE06+D3(BJ)": 6.0}, "bulk_metal_cohesive_energy_eV": {"r²SCAN+rVV10": 5.99, "PBEsol": 7.12, "rev-vdW-DF2": 6.76}, "clean_slab_in_r²SCAN+rVV10": {"band_edges_from_the_vacuum_on_a_2x2_mesh_through_Gamma_eV": [-6.68, -5.48]}, "other_runs": "Those of the lone adatom, the clean slab and the other references are in this pair's record of two atoms, and each smaller cluster's in its own.", "notes_on_the_results": {"doubts": ["The lone adatom lies 2.6 Å below the slab's highest atom but H, and so in the surface or a hollow of it.", "An atom of the lowest cluster of 2 lies 2.2 Å below the slab's highest atom but H, and so in the surface or a hollow of it.", "An atom of the lowest cluster lies 1.3 Å below the slab's highest atom but H, and so in the surface or a hollow of it.", "Where a surface reacts, a wider search often finds a lower lone adatom, and this one has had none. So no binding of a lone adatom, or against one, is given.", "On the learned potentials, bonds of the slab parted under 78% of the clusters of four that were let down on it. Such structures are many, so a lower one may well have been missed, for the lone adatom too."]}, "run_times": ["relaxations with a learned potential, and not DFT, 2 runs (83 atoms): 11 to 22 s each on one shared H100.", "search for a cluster's structures on the learned potential PET-MAD-S v1.6.0 (83 atoms): 1,430 s on 8 vCPUs (AMD EPYC).", "search for a cluster's structures on the learned potential PET-OMat-S v1.0.0 (83 atoms): 800 s on 8 vCPUs (AMD EPYC).", "r²SCAN+rVV10 points of a first look at a cluster, in the DFT code, 4 runs (83 atoms): 257 to 295 s each on 8 vCPUs (AMD EPYC 9755).", "r²SCAN+rVV10 points of a first look at a cluster (first steps chosen on PET-OMat-S v1.0.0, corrected to them), in the DFT code, 5 runs (83 atoms): 182 to 628 s each on 8 vCPUs (AMD EPYC, AMD EPYC 9755, Intel Xeon).", "r²SCAN+rVV10 points of a first look at a cluster (first steps chosen on PET-MAD-S v1.6.0, corrected to them), in the DFT code, 3 runs (83 atoms): 225 to 567 s each on 8 vCPUs (AMD EPYC, AMD EPYC 9755).", "r²SCAN+rVV10 points that relax a cluster (first steps chosen on PET-MAD-S v1.6.0, corrected to them), in the DFT code, 2 runs (83 atoms): 82 to 274 s each on 8 vCPUs (Intel Xeon).", "r²SCAN+rVV10 points that relax a cluster (first steps chosen on PET-OMat-S v1.0.0, corrected to them), in the DFT code, 2 runs (83 atoms): 323 to 453 s each on 8 vCPUs (AMD EPYC 9755, Intel Xeon).", "r²SCAN+rVV10 points that relax a cluster, with the search for lower states (first steps chosen on PET-MAD-S v1.6.0, corrected to them), in the DFT code (83 atoms): 502 s on 16 vCPUs (Intel Xeon 6975P-C).", "search for a cluster's structures at the lone adatom's depth, on the learned potential PET-MAD-S v1.6.0 (83 atoms): 171 s on 16 vCPUs (AMD EPYC).", "search for a cluster's structures at the lone adatom's depth, on the learned potential PET-OMat-S v1.0.0 (83 atoms): 116 s on 16 vCPUs (AMD EPYC).", "PBEsol points that relax a cluster, with the search for lower states (first steps chosen on PET-MAD-S v1.6.0, corrected to them), in the DFT code (83 atoms): 209 s on 16 vCPUs (AMD EPYC).", "rev-vdW-DF2 points that relax a cluster, with the search for lower states (first steps chosen on PET-MAD-S v1.6.0, corrected to them), in the DFT code (83 atoms): 335 s on 16 vCPUs (AMD EPYC 9755).", "r²SCAN+rVV10 single points of a cluster lifted off its slab, with the search for lower states, in the DFT code (3 atoms): 295 s on 8 vCPUs (AMD EPYC 9755)."]}